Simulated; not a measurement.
{"series": "Adsorption of aniline on bare HfO₂", "what_changes": "its form and face", "about": "These values are gathered from the members' own records, and the series may have further members that aren't given here. A pair of members is compared in the methods that have both. The methods disagree on it if two put it in opposite orders, each by more than any stated margin, and it's otherwise too close to tell if one is within that margin. Signs are counted likewise. A percentage is null where the mean size is within the margin. Agreement between methods doesn't show that they're right.", "quantities": [{"quantity": "adsorption energy, in eV", "methods_and_checks": ["Plane-wave PAW DFT, with one adsorbate in a periodic slab's cell. A learned potential proposed the poses, r²SCAN+rVV10 relaxed the best, and the other functionals took its lowest structure, which they relaxed again on metals and left as it was elsewhere, so another form may be lower in them. Each value is for the lowest structure found in which the adsorbate stays whole, counted from the clean slab and the free adsorbate, and is negative for binding. A member that reacted in every start, or in effect in its lowest structure, is missing. Reactions weren't searched for and no barrier was calculated, so a member with no remark on a lower product may be only metastable too. Members can also differ in their cell, as each one's coverage shows, and unlike surfaces in their slab's thickness and in how fully they're ended."], "members": [{"member": "bare monoclinic HfO₂(-111)", "note": "0.8 per nm²; N bonded to the surface's Hf at 2.44 Å, hydrogen-bonded", "r²SCAN+rVV10": -1.79, "rev-vdW-DF2": -1.52, "RPBE-D3": -1.53, "HSE06-D3": -1.9, "ωB97M-V": -1.96}, {"member": "bare monoclinic HfO₂(001)", "note": "0.9 per nm²; N bonded to the surface's Hf at 2.37 Å, hydrogen-bonded; counted from a metastable form of the clean slab", "r²SCAN+rVV10": -1.66, "rev-vdW-DF2": -1.43, "RPBE-D3": -1.34, "HSE06-D3": -1.73, "ωB97M-V": -1.75}, {"member": "bare amorphous HfO₂", "note": "0.8 per nm²; N bonded to the surface's Hf at 2.35 Å, hydrogen-bonded; its class is unchecked against measurements", "r²SCAN+rVV10": -2.13, "rev-vdW-DF2": -1.85, "RPBE-D3": -1.92, "HSE06-D3": -2.3, "ωB97M-V": -2.27}], "agreement": {"margin": 0.05, "all methods": {"on_each_member's_sign": {"agree": 3, "disagree": 0}, "on_each_pair's_order": {"agree": 3, "disagree": 0}}, "rev-vdW-DF2 against r²SCAN+rVV10": {"on_each_member's_sign": {"agree": 3, "disagree": 0}, "on_each_pair's_order": {"agree": 3, "disagree": 0}, "mean_difference": 0.26, "mean_absolute_difference_as_percent_of_the_mean_size": 14.0, "mean_absolute_difference_in_changes_between_members_as_percent_of_their_mean_size": 10.6}, "RPBE-D3 against r²SCAN+rVV10": {"on_each_member's_sign": {"agree": 3, "disagree": 0}, "on_each_pair's_order": {"agree": 3, "disagree": 0}, "mean_difference": 0.263, "mean_absolute_difference_as_percent_of_the_mean_size": 14.2, "mean_absolute_difference_in_changes_between_members_as_percent_of_their_mean_size": 23.4}, "HSE06-D3 against r²SCAN+rVV10": {"on_each_member's_sign": {"agree": 3, "disagree": 0}, "on_each_pair's_order": {"agree": 3, "disagree": 0}, "mean_difference": -0.117, "mean_absolute_difference_as_percent_of_the_mean_size": 6.3, "mean_absolute_difference_in_changes_between_members_as_percent_of_their_mean_size": 21.3}, "ωB97M-V against r²SCAN+rVV10": {"on_each_member's_sign": {"agree": 3, "disagree": 0}, "on_each_pair's_order": {"agree": 3, "disagree": 0}, "mean_difference": -0.133, "mean_absolute_difference_as_percent_of_the_mean_size": 7.2, "mean_absolute_difference_in_changes_between_members_as_percent_of_their_mean_size": 17.0}}}]}